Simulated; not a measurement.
{"material": "Pm-3m TaIr₃(110) on Pm-3m KMgH₃(110)", "family": "metals on semiconductors and insulators", "design": {"substrate": "KMgH3", "film": "TaIr3", "fit": 1}, "method": "One abrupt interface between two stoichiometric slabs in vacuum, at 0 K, with the film strained to the substrate. Indices are on the axes of each space group's standard setting. Each crystal was relaxed beforehand in r²SCAN+rVV10 in VASP. The learned potential PET-MAD ranked its faces and endings, and with D3 chose the arrangement, and but for magnetic metals and some other magnets set the film's thinning and inner displacements and each slab's far face, which DFT holds as they are. r²SCAN+rVV10 in our DFT code (PAW, 480 eV, dipole correction) relaxed up to 6 Å on each side of the interface, and the same atoms of each slab alone, for up to three pairs of endings. The values are those of the pair with the highest work of separation less the cost of its two cuts, which is the potential's less what the bare slabs gain in DFT. Band edges are those of the unstrained bulk crystals in HSE06, plus any spin–orbit shift from r²SCAN in VASP, lined up by the atoms' potentials in each slab's middle, and followed to the interface along any field there.", "check_against_measurements": {"summary": "The barriers were compared with published measurements on 249 pairs, whatever face was measured and with a pair's two barriers related by its measured gap, and were 0.45 eV off for electrons and 0.53 for holes (root mean square), with the largest misses on wide gaps. Their differences between two substrates under one metal beat predicting none, though for electrons only narrowly without the gaps of over 5 eV, but those between two metals on one substrate didn't: they were 0.44 eV off against 0.38, though 70% of those measured at 0.2 eV or more had the right sign. The works were compared with those of 62 pairs, mostly from liquid drops on ceramics or glass and then raised by 28% (the median by which the solid metals' calculated surface energies exceed their liquids' measured surface tensions), and were 0.76 J/m² too high on average, most of all on nitrides, SiC and diamond, and their differences were worse than predicting none (1.04 against 0.54 J/m²). The dipole is unchecked. Where two metals' barriers were calculated to differ by 0.65 eV or more, the measured difference was typically a third of that, so a ranking of metals is the calculation's, and may not hold in real contacts. The 25 electron barriers that were calculated at 0.6 eV or less, with 1.5 eV or more for holes, were 0.5 eV too low on average. About a fifth of the library was added after this comparison: most of its magnets, ordered alloys and semimetals, every crystal of over 24 atoms, and those with Pr, Nd or a noble gas. Eleven electron barriers with those metals, seven of them Cr's, were then 0.77 eV off, or 0.43 without Cr on BN, which was 2.2 eV too low. Three more were stopped unfinished.", "properties": {"electron barrier": {"bar": "missed, with an error in a change of substrate of 0.63 eV, against a bar of 0.40 and 1.31 for predicting no change", "least_change_taken_as_resolved": "0.65 eV"}, "hole barrier": {"bar": "missed, with an error in a change of substrate of 0.80 eV, against a bar of 0.40 and 1.71 for predicting no change", "least_change_taken_as_resolved": "0.8 eV"}}, "failed": {"a barrier's change between two metals on one substrate": "an error of 0.44 eV, against a bar of 0.40 and 0.38 for predicting no change", "work of separation": "an error in a change of 1.04 J/m², against a bar of 0.45 and 0.54 for predicting no change"}}, "known_limit": "Against measurements of liquid metals on crystals with a gap, this method's works of separation did worse than predicting no change. They are those of ideal, clean faces, and can be many times the measured ones, above all on diamond, SiC and nitrides.", "warnings": ["Nothing tests how far the two crystals would react in time, or whether this interface could be grown. Other faces, endings or oxygen contents can give very different values."], "caution": "Some of these results are doubtful; see the notes after them.", "substrate": {"formula": "KMgH3", "space_group": "Pm-3m", "lattice_lengths_A": [3.974, 3.974, 3.974], "face": "(110)", "cells_in_the_ending": 1, "outer_planes_before_relaxing": "H, KMgH at 1.4 Å, H₂ at 2.8 Å (the cut goes through a plane of H₂, and leaves it partly filled, with H)", "on_the_relaxed_bare_face": "each element's outermost atom lies at a depth of 0.0 Å for H, 1.0 Å for K and 1.4 Å for Mg", "hse06_gap_eV": 3.62, "r2scan_rvv10_gap_without_spin_orbit_coupling_eV": 3.22, "spin_orbit_coupling_included": false, "bare_ionisation_energy_eV": 5.9, "bare_electron_affinity_eV": 2.28}, "film": {"formula": "TaIr3", "space_group": "Pm-3m", "lattice_lengths_A": [3.886, 3.886, 3.886], "face": "(110)", "cells_in_the_ending": 1, "outer_planes_before_relaxing": "Ir₂, TaIr at 1.4 Å, Ir₂ at 2.7 Å", "on_the_relaxed_bare_face": "each element's outermost atom lies at a depth of 0.0 Å for Ir and 1.2 Å for Ta", "note": "The lattice lengths are the unstrained crystal's, and the bare levels the strained film's.", "bare_work_function_eV": 4.55}, "fit": "1 cell of TaIr₃(110) on 1 of KMgH₃(110), with [001] along [001], in 22.3 Å² and 55 atoms; the film is strained by +2.2% and +2.2% in the plane and −0.8% along its normal", "values": {"electron_barrier_eV": 2.04, "hole_barrier_eV": 1.58, "work_of_separation_J_per_m2": 2.3, "shortest_distance_across_A": 1.79, "interface_dipole_eV": 0.23}, "standard_errors": {}, "definitions": {"electron_barrier_eV": "The substrate's conduction edge less the Fermi level.", "hole_barrier_eV": "The Fermi level less the substrate's valence edge.", "work_of_separation_J_per_m2": "The energy to part the interface into two relaxed slabs, with the film still strained.", "shortest_distance_across_A": "The shortest distance between an atom of the substrate and one of the film.", "interface_dipole_eV": "How far joining raises the film's levels against the substrate's, from where a common vacuum level puts them."}, "search": ["the learned potential PET-MAD, with D3's dispersion, relaxed 32 placings of 2 pairs of endings, and has a work of separation of 2.37 J/m² for this one", "KMgH₃ ends, before relaxing and in one cell of its face, in H, KMgH at 1.4 Å, H₂ at 2.8 Å (the cut goes through a plane of H₂, and leaves it partly filled, with H)", "TaIr₃ ends, before relaxing and in one cell of its face, in Ir₂, TaIr at 1.4 Å, Ir₂ at 2.7 Å"], "other_endings": ["in the same DFT with TaIr₃ ending in TaIr, Ir₂ at 1.4 Å, TaIr at 2.7 Å, which ranks 0.59 J/m² behind: electron barrier 1.61 eV, hole barrier 2.01 eV, dipole +0.22 eV and work of separation 1.71 J/m², with a bare work function of 4.11 eV for TaIr₃ and Ta–H nearest across (its joined cell's furthest atom, of H, moved 0.51 Å)"], "bonding": "shortest distance across 1.79 Å (Ir–H, the film's atom first); contacts within 1.17 times their covalent radii and 0.7 Å of both atoms' shortest: Ir–H 9.0 per nm² at 1.79 Å", "structure": {"cell_A": [[3.974, 0.0, 0.0], [0.0, 5.619, 0.0], [0.0, 0.0, 46.08]], "symbols": "H K Mg H H H K Mg H H H K Mg H H H K Mg H H H K Mg H H H K Mg H H H K Mg H H Ta Ir Ir Ir Ta Ir Ir Ir Ta Ir Ir Ir Ta Ir Ir Ir Ta Ir Ir Ir", "substrate_atoms": 35, "positions_from_the_learned_potential_A": [[1.99, 4.11, 6.74], [3.97, 5.52, 7.77], [1.99, 2.91, 8.1], [3.97, 2.63, 8.09], [1.98, 1.32, 9.28], [1.98, 4.16, 9.52], [3.97, 2.78, 10.82], [1.99, 5.61, 10.78], [3.97, 0.01, 10.8], [1.99, 4.21, 12.2], [1.99, 1.4, 12.2], [0.0, 0.0, 13.6], [1.99, 2.81, 13.6], [0.0, 2.81, 13.6], [1.99, 1.4, 15.01], [1.99, 4.21, 15.01], [0.0, 2.81, 16.41], [1.99, 0.0, 16.41], [0.0, 0.0, 16.41], [1.99, 4.21, 17.82], [1.99, 1.4, 17.82], [0.0, 0.0, 19.22], [1.99, 2.81, 19.22], [0.0, 2.81, 19.22], [1.99, 1.41, 20.61], [1.99, 4.22, 20.61], [0.0, 2.81, 22.01], [1.99, 0.0, 22.02], [0.0, 0.0, 22.0], [1.99, 4.24, 23.43], [1.99, 1.38, 23.43], [0.01, 5.62, 24.78], [2.0, 2.81, 24.8], [0.01, 2.81, 24.61], [2.0, 5.61, 26.32], [0.01, 2.81, 39.3], [0.01, 5.61, 39.34], [2.0, 1.42, 38.21], [2.0, 4.18, 38.22], [0.01, 5.61, 36.77], [0.01, 2.8, 36.76], [2.0, 4.21, 35.41], [2.0, 1.39, 35.41], [0.01, 2.8, 34.03], [0.01, 5.61, 34.03], [2.0, 1.4, 32.67], [2.0, 4.21, 32.67], [0.01, 5.62, 31.27], [0.01, 2.81, 31.3], [2.0, 4.22, 29.98], [2.0, 1.39, 29.98], [0.01, 2.81, 28.49], [0.01, 5.61, 28.6], [2.0, 1.48, 27.3], [2.0, 4.14, 27.3]], "relaxed_positions_A": [[1.99, 4.11, 6.74], [3.97, 5.52, 7.77], [1.99, 2.91, 8.1], [3.97, 2.63, 8.09], [1.98, 1.32, 9.28], [1.98, 4.16, 9.52], [3.97, 2.78, 10.82], [1.99, 5.61, 10.78], [3.97, 0.01, 10.8], [1.99, 4.21, 12.2], [1.99, 1.4, 12.2], [0.0, 0.0, 13.6], [1.99, 2.81, 13.6], [0.0, 2.81, 13.6], [1.99, 1.4, 15.01], [1.99, 4.21, 15.01], [0.0, 2.81, 16.41], [1.99, 0.0, 16.41], [0.0, 0.0, 16.41], [1.99, 4.21, 17.82], [1.99, 1.4, 17.82], [0.0, 0.0, 19.22], [1.99, 2.81, 19.22], [0.0, 2.81, 19.22], [1.99, 1.41, 20.62], [1.99, 4.21, 20.62], [0.0, 2.81, 22.0], [1.99, 0.0, 22.02], [0.0, 0.0, 22.01], [1.99, 4.25, 23.44], [1.99, 1.37, 23.44], [0.01, 5.62, 24.82], [1.99, 2.81, 24.77], [0.01, 2.81, 24.6], [1.99, 5.62, 26.43], [0.01, 2.81, 39.34], [0.01, 5.61, 39.39], [1.99, 1.42, 38.26], [2.0, 4.18, 38.26], [0.01, 5.62, 36.81], [0.01, 2.8, 36.81], [2.0, 4.21, 35.46], [2.0, 1.39, 35.46], [0.01, 2.8, 34.08], [0.01, 5.62, 34.08], [2.0, 1.4, 32.72], [2.0, 4.21, 32.72], [0.01, 5.62, 31.32], [0.01, 2.81, 31.37], [2.0, 4.23, 30.05], [2.0, 1.38, 30.05], [0.01, 2.81, 28.59], [0.01, 5.62, 28.65], [2.0, 1.52, 27.36], [2.0, 4.09, 27.36]], "largest_force_eV_per_A": 0.03}, "notes_on_the_results": {"warnings": ["KMgH₃'s bare levels, and so the dipole, are those of its partly filled plane, and may be far from a real surface's. So may the line-up, where the crystals hardly bond.", "The joined cell has rearranged, moving an atom of H in KMgH₃ by 1.4 Å, and another search could end elsewhere.", "The crystals have begun to react or mix, and the values include that. These atoms have lost at least half of their shortest bonds to their own crystal, and are bonded to the other: 1 H of KMgH₃ (from Mg to Ir)."]}, "run_times": ["structure search with the learned potential PET-MAD and D3 (55 atoms): 128 s on 16 vCPUs (AMD EPYC).", "r²SCAN+rVV10 potentials and edges of a bulk crystal in our DFT code (5 atoms): 7 s on 16 vCPUs (AMD EPYC).", "HSE06 band edges of a bulk crystal in our DFT code (5 atoms): 4 s on 16 vCPUs (Intel Xeon).", "r²SCAN+rVV10 relaxation of a slab in our DFT code, 5 runs (20 to 55 atoms): 24 to 85 s each on 16 vCPUs (Intel Xeon).", "r²SCAN+rVV10 single point of a slab in our DFT code, 5 runs (20 to 55 atoms): 23 to 119 s each on 16 vCPUs (Intel Xeon)."]}